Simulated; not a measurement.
{"formula": "Fr2TeS2", "space_group": "Cmc2_1", "property": "Bader charges", "method": {"name": "r²SCAN+rVV10, with Bader's analysis of the density", "program": "our DFT code", "known_error": "In our tests on over 100 crystals, our DFT code's and VASP's mean charges of an element differed by 0.01 e in the median, and by about 0.3 e at most, in perchlorates, where our DFT code's match a calculation with all the electrons."}, "notes": ["A Bader charge is not an oxidation state: in a salt it's usually smaller, and in an alloy it also counts how the atoms share the space.", "Our own script averages the atoms' charges, and gives any maximum of the density on a bond between two like atoms of a non-metal or metalloid to those atoms.", "The values leave out spin–orbit coupling.", "The remaining notes are on the crystal's structure and ground state.", "Nearly all the compounds of Fr from which the hull is built are copies of like elements' compounds, so a missing competing phase is likelier than usual.", "The gap in r²SCAN+rVV10 is typically 20 to 30% too narrow, by our tests."], "values": {"mean_charges_e": {"Fr": 0.79, "Te": 0.36, "S": -0.97}, "mean_basin_volumes_Å3": {"Fr": 42.0, "Te": 35.7, "S": 33.3}}, "structure": {"cell": {"a": 7.781, "b": 11.631, "c": 8.235}, "sites": [["Fr", "4a", 0, 0.0667, 0], ["Fr", "4a", 0, 0.3994, 0.1955], ["Te", "4a", 0, 0.2799, 0.6545], ["S", "8b", 0.2369, 0.3318, 0.8293]], "relaxed_in": "r²SCAN+rVV10", "starting_structure": "a guess, made by putting other elements into another crystal's structure, with its cell estimated from like compounds, by learned potentials and a fit to DFT's volumes"}, "ground_state": {"method": "r²SCAN+rVV10", "program": "our DFT code", "energy_above_hull_meV_per_atom": 0, "magnetic_order": "none"}, "run_times": {"this_property": ["Our DFT code, r²SCAN+rVV10 single point with Bader charges (10 atoms, 128 k-points): 89 s on 4 vCPUs (Intel Xeon)."]}}